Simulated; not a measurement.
{"series": "Thermal ALD from Ru(Me-amd)2(CO)2 and O2", "what_changes": "the film or its face", "about": "These values are gathered from the members' own records, and the series may have further members that aren't given here. A pair of members is compared in the methods that have both. The methods disagree on it if two put it in opposite orders, each by more than any stated margin, and it's otherwise too close to tell if one is within that margin. Signs are counted likewise. A percentage is null where the mean size is within the margin. Agreement between methods doesn't show that they're right.", "quantities": [{"quantity": "the lowest temperature at which the film grows, limited or not, in K", "methods_and_checks": ["Our own mean-field simulations of thermal ALD on one face of the film, every 25 °C from 50 to 650 °C, with rate constants from plane-wave DFT: rev-vdW-DF2's structures and vibrations, and each functional's single points. Doses are 10 Pa of the precursor for 2 s and 100 Pa of each co-reactant for 10 s. optB88-vdW is close kin to rev-vdW-DF2, and RPBE has no dispersion, which can give a molecule a false barrier to landing. The model has only the film's own surface and buries free carbon only where a quantity says so, so it can miss the decomposition that ends a real window. It assumes that by-products never return, so that an uphill cycle can run, that a dose of Si or B limits itself, and that just one layer of a compound film can react in a cycle, and mixes freely. It also assumes that H and a co-reactant's own species don't crowd the precursor's, though in DFT's layers they do. Many windows rest on that, so a note gives rev-vdW-DF2's value with shared crowding where it differs. Each cycle has its own list of steps, whose choice can change a carbon-bearing precursor's growth hundreds of times, and decide whether there is any. A full layer can jam, since a step's products need their whole size in it, which can give a false lack of growth. Growth can be very sensitive to those sizes: making one residue 7% smaller cut one cycle's a hundredfold, and giving fragments that differ only in H their own sizes, in place of one, moved some onsets by over 200 K, in several functionals alike. Growth counts as the film's where it's near its composition, the precursor doesn't go on depositing with its residues, and no one foreign solid stays favoured, with over one atom a nm² of its foreign elements on the face, through all the doses (in unlimited growth, the precursor's) of the last cycle, or of most of the last ones where they swing. One usually is after some dose, so a real film may be impure. Growth doesn't count as self-limited where a longer dose of the precursor, or of a co-reactant with Al or Zn, was found to raise the deposit steeply, to several layers. All four functionals put every checked deposition from a halide, a carbonyl or RuO4 too far uphill, by about half of its enthalpy's mean size, so a lack of growth, or etching, may be false even where they agree. This model missed our pass mark against published processes (70% of each outcome right, and temperatures within 50 K, better than guessing their median and 75% in order). So did an earlier version, whose cases guided its changes. It ran at its own doses, on flat faces, and is fitted to no case, but wasn't built blind to any. Growth counted, self-limited or not, at any temperature that the paper tried, unless one foreign solid stayed favoured. The figures are rev-vdW-DF2's. Its new cases are too few for a pass. Of 6 processes that grew the metal, it grew it in 3, but all of those are just old cases with one more dose. In 6 that grew an oxide or a nitride, it grew no metal, but nothing else either. For 7 precursors, its temperatures of decomposition were a mean 219 K from the published ones (42% of the absolute temperature; +162 K with its sign), or 120 K (23%; +40 K) if their carbon can become graphite, against 85 K for guessing their median. Many of the published ones are only upper bounds, and one is disputed. On the old cases, which are no test of the changes, it grew the metal in 19 of the 24 that did (RPBE in 4, and rev-vdW-DF2 in 2 if every adsorbate crowds every other), and wrongly in 3 of the 11 that didn't. It was off by 78 K (16%; +58 K) in 18 lowest reported temperatures of growth, against 47 K for guessing, and by 267 K (50%; +255 K) in 8 of decomposition, or 126 K (24%; +37 K) with graphite, against 86 K. Temperatures outside 50 to 650 °C count as those ends, and without graphite 9 of the 15 precursors didn't decompose below 650 °C. Most of the processes that grew the metal burn the ligands of Ru, Rh or Ir, and none confirms the model's growth from a chloride, or of a silicide or an aluminide. The model also missed our pass mark on published processes for Co, Cu, Ni, Pt, W and four nitrides, with no silicide or aluminide among them. They were listed beforehand, but the model was then changed after runs on closely related cycles, and a few weren't calculated. In rev-vdW-DF2 it grew the metal in 13 of 15 that did (7 if every adsorbate crowds every other, and 4 in RPBE), though two of those were only a Cu precursor's own decomposition. The count stayed at 13 until more of nitrogen's steps were added, which made it 14, but that came after these results had been seen, so the gain is no test. It grew the metal in just 2 of 12 more that had been set aside as poorer tests. It grew a conducting nitride in 2 of 10 that did, and only from 450 °C. Of 28 that gave an oxide, another nitride or nothing, it wrongly grew the conductor in 11 (4 with that crowding), and nothing in 14. With O₂ or O₃ as the only co-reactant, all 12 processes of Co, Cu, Ni and W really gave oxides, but it gave the metal in 7. It was off by a mean 122 K (23% of the absolute temperature; +89 K with its sign) in 11 lowest reported temperatures of growth, most of all on the nitrides, against 79 K for guessing their median. In 11 temperatures of decomposition, many only bounds and none on Cu or Ni, it was off by 264 K (51%; +264 K), or 135 K (26%; +84 K) with graphite, against 66 K. Those figures count as 650 °C the 2 that didn't grow below that, and the 7 that didn't decompose (1 with graphite)."], "members": [{"member": "Ru(0001)", "note": "None up to 923 K in RPBE. With shared crowding, none. The cycles already deposit from 473 K in rev-vdW-DF2 (solid RuO2), 448 K in r²SCAN+rVV10 (solid C) and 448 K in optB88-vdW (solid C), and only the favouring of that solid keeps this from counting. How much of it would form wasn't calculated. At 325 °C rev-vdW-DF2 favours solid C after Ru(Me-amd)2(CO)2, by 1.00 eV an atom; and RuO2 after O2, by 0.66 eV an atom. The model keeps such atoms on top, for another dose to remove, so a real film may be less pure, or that solid. As the precursor lands, a ligand already lets go of much of its hold on the metal, so its binding includes that, and its first barriers aren't those of the whole molecule. Whether a search finds such a form is partly chance, and can make similar precursors' binding differ by over 2 eV. The precursor's carbon has no sink in the model's main runs, so any that stays shuts the face, and limits the growth by assumption. A lack of deposition by the precursor alone, or a window's upper end, is therefore no sign that it's stable. In the other limit, if its carbon can also become graphite with no barrier, which may be too easy, the precursor alone first goes on depositing at 175 °C in rev-vdW-DF2. Only bare C atoms and chains become graphite, so any other fragments can jam the face, and delay that by over 100 K. RuO2 leaves as fast as its vapour pressure in the model allows at 500 °C in RPBE. That rate is an upper bound, and the pressure can be several powers of ten off, so any etching, onset or end of growth there is unsure. Up to 400 °C the film is etched as RuO4 in only some functionals (350 to 400 °C in RPBE), so that may be their error.", "rev-vdW-DF2": 498.0, "r²SCAN+rVV10": 523.0, "optB88-vdW": 498.0}, {"member": "Ru(10-11)", "note": "None up to 923 K in RPBE. With shared crowding, none. At 325 °C rev-vdW-DF2 favours solid C after Ru(Me-amd)2(CO)2, by 0.78 eV an atom; and RuO2 after O2, by 0.66 eV an atom. The model keeps such atoms on top, for another dose to remove, so a real film may be less pure, or that solid. As the precursor lands, a ligand already lets go of much of its hold on the metal, so its binding includes that, and its first barriers aren't those of the whole molecule. Whether a search finds such a form is partly chance, and can make similar precursors' binding differ by over 2 eV. The precursor's carbon has no sink in the model's main runs, so any that stays shuts the face, and limits the growth by assumption. A lack of deposition by the precursor alone, or a window's upper end, is therefore no sign that it's stable. In the other limit, if its carbon can also become graphite with no barrier, which may be too easy, the precursor alone first goes on depositing at 125 °C in rev-vdW-DF2. Only bare C atoms and chains become graphite, so any other fragments can jam the face, and delay that by over 100 K. RuO3 leaves as fast as its vapour pressure in the model allows at 625 to 650 °C in r²SCAN+rVV10. That rate is an upper bound, and the pressure can be several powers of ten off, so any etching, onset or end of growth there is unsure. Up to 400 °C the film is etched as RuO4 in only some functionals (350 to 400 °C in RPBE), so that may be their error. Near or below the simulated amounts of O*, DFT's layers rebuild the face or react, so their saturation is unsure, and a real face may go on reacting.", "rev-vdW-DF2": 498.0, "r²SCAN+rVV10": 548.0, "optB88-vdW": 498.0}, {"member": "Ru(10-15)", "note": "With shared crowding, none. The cycles already deposit from 373 K in optB88-vdW (solid C), and only the favouring of that solid keeps this from counting. How much of it would form wasn't calculated. At 325 °C rev-vdW-DF2 favours solid RuO2 after O2, by 0.66 eV an atom. The model keeps such atoms on top, for another dose to remove, so a real film may be less pure, or that solid. In the model all sites are alike, and each fragment and top has the best place that was found, so on this face every site can act as the step's edge, and the terraces have no paths of their own. As the precursor lands, a ligand already lets go of much of its hold on the metal, so its binding includes that, and its first barriers aren't those of the whole molecule. Whether a search finds such a form is partly chance, and can make similar precursors' binding differ by over 2 eV. The precursor's carbon has no sink in the model's main runs, so any that stays shuts the face, and limits the growth by assumption. A lack of deposition by the precursor alone, or a window's upper end, is therefore no sign that it's stable. In the other limit, if its carbon can also become graphite with no barrier, which may be too easy, the precursor alone first goes on depositing at 125 °C in rev-vdW-DF2. Only bare C atoms and chains become graphite, so any other fragments can jam the face, and delay that by over 100 K. RuO2 or RuO3 leaves as fast as its vapour pressure in the model allows at 550 to 650 °C in rev-vdW-DF2; 600 to 650 °C in r²SCAN+rVV10; 525 to 650 °C in optB88-vdW; 400 to 575 °C in RPBE. That rate is an upper bound, and the pressure can be several powers of ten off, so any etching, onset or end of growth there is unsure. Growth counts as self-limited at 125 and 250 to 500 °C in optB88-vdW, though it's unlimited at a lower temperature. Only thresholds tell the two apart, so it may still rise in step with the dose. At 125 °C in optB88-vdW the cycles don't settle, but swing, and their mean is given. Such swings need the model's uniform layer, and may not be real. Up to 400 °C the film is etched as RuO4 in only some functionals (300 to 400 °C in RPBE), so that may be their error. Near or below the simulated amounts of O*, DFT's layers rebuild the face or react, so their saturation is unsure, and a real face may go on reacting.", "rev-vdW-DF2": 498.0, "r²SCAN+rVV10": 498.0, "optB88-vdW": 523.0, "RPBE": 473.0}], "agreement": {"margin": 25.0, "all methods but RPBE": {"on_each_member's_sign": {"agree": 3, "disagree": 0}, "on_each_pair's_order": {"agree": 0, "disagree": 0, "too_close_to_tell": 3}}, "all methods": {"on_each_member's_sign": {"agree": 3, "disagree": 0}, "on_each_pair's_order": {"agree": 0, "disagree": 0, "too_close_to_tell": 3}}, "r²SCAN+rVV10 against rev-vdW-DF2": {"on_each_member's_sign": {"agree": 3, "disagree": 0}, "on_each_pair's_order": {"agree": 0, "disagree": 0, "too_close_to_tell": 3}, "mean_difference": 25.0, "mean_absolute_difference_as_percent_of_the_mean_size": 5.0, "mean_absolute_difference_in_changes_between_members_as_percent_of_their_mean_size": null}, "optB88-vdW against rev-vdW-DF2": {"on_each_member's_sign": {"agree": 3, "disagree": 0}, "on_each_pair's_order": {"agree": 0, "disagree": 0, "too_close_to_tell": 3}, "mean_difference": 8.33, "mean_absolute_difference_as_percent_of_the_mean_size": 1.7, "mean_absolute_difference_in_changes_between_members_as_percent_of_their_mean_size": null}}}, {"quantity": "the lowest temperature at which one dose of the precursor by itself leaves a C atom a nm² in broken ligands, in K", "methods_and_checks": ["Our own mean-field simulations of thermal ALD on one face of the film, every 25 °C from 50 to 650 °C, with rate constants from plane-wave DFT: rev-vdW-DF2's structures and vibrations, and each functional's single points. Doses are 10 Pa of the precursor for 2 s and 100 Pa of each co-reactant for 10 s. optB88-vdW is close kin to rev-vdW-DF2, and RPBE has no dispersion, which can give a molecule a false barrier to landing. The model has only the film's own surface and buries free carbon only where a quantity says so, so it can miss the decomposition that ends a real window. It assumes that by-products never return, so that an uphill cycle can run, that a dose of Si or B limits itself, and that just one layer of a compound film can react in a cycle, and mixes freely. It also assumes that H and a co-reactant's own species don't crowd the precursor's, though in DFT's layers they do. Many windows rest on that, so a note gives rev-vdW-DF2's value with shared crowding where it differs. Each cycle has its own list of steps, whose choice can change a carbon-bearing precursor's growth hundreds of times, and decide whether there is any. A full layer can jam, since a step's products need their whole size in it, which can give a false lack of growth. Growth can be very sensitive to those sizes: making one residue 7% smaller cut one cycle's a hundredfold, and giving fragments that differ only in H their own sizes, in place of one, moved some onsets by over 200 K, in several functionals alike. Growth counts as the film's where it's near its composition, the precursor doesn't go on depositing with its residues, and no one foreign solid stays favoured, with over one atom a nm² of its foreign elements on the face, through all the doses (in unlimited growth, the precursor's) of the last cycle, or of most of the last ones where they swing. One usually is after some dose, so a real film may be impure. Growth doesn't count as self-limited where a longer dose of the precursor, or of a co-reactant with Al or Zn, was found to raise the deposit steeply, to several layers. All four functionals put every checked deposition from a halide, a carbonyl or RuO4 too far uphill, by about half of its enthalpy's mean size, so a lack of growth, or etching, may be false even where they agree. This model missed our pass mark against published processes (70% of each outcome right, and temperatures within 50 K, better than guessing their median and 75% in order). So did an earlier version, whose cases guided its changes. It ran at its own doses, on flat faces, and is fitted to no case, but wasn't built blind to any. Growth counted, self-limited or not, at any temperature that the paper tried, unless one foreign solid stayed favoured. The figures are rev-vdW-DF2's. Its new cases are too few for a pass. Of 6 processes that grew the metal, it grew it in 3, but all of those are just old cases with one more dose. In 6 that grew an oxide or a nitride, it grew no metal, but nothing else either. For 7 precursors, its temperatures of decomposition were a mean 219 K from the published ones (42% of the absolute temperature; +162 K with its sign), or 120 K (23%; +40 K) if their carbon can become graphite, against 85 K for guessing their median. Many of the published ones are only upper bounds, and one is disputed. On the old cases, which are no test of the changes, it grew the metal in 19 of the 24 that did (RPBE in 4, and rev-vdW-DF2 in 2 if every adsorbate crowds every other), and wrongly in 3 of the 11 that didn't. It was off by 78 K (16%; +58 K) in 18 lowest reported temperatures of growth, against 47 K for guessing, and by 267 K (50%; +255 K) in 8 of decomposition, or 126 K (24%; +37 K) with graphite, against 86 K. Temperatures outside 50 to 650 °C count as those ends, and without graphite 9 of the 15 precursors didn't decompose below 650 °C. Most of the processes that grew the metal burn the ligands of Ru, Rh or Ir, and none confirms the model's growth from a chloride, or of a silicide or an aluminide. The model also missed our pass mark on published processes for Co, Cu, Ni, Pt, W and four nitrides, with no silicide or aluminide among them. They were listed beforehand, but the model was then changed after runs on closely related cycles, and a few weren't calculated. In rev-vdW-DF2 it grew the metal in 13 of 15 that did (7 if every adsorbate crowds every other, and 4 in RPBE), though two of those were only a Cu precursor's own decomposition. The count stayed at 13 until more of nitrogen's steps were added, which made it 14, but that came after these results had been seen, so the gain is no test. It grew the metal in just 2 of 12 more that had been set aside as poorer tests. It grew a conducting nitride in 2 of 10 that did, and only from 450 °C. Of 28 that gave an oxide, another nitride or nothing, it wrongly grew the conductor in 11 (4 with that crowding), and nothing in 14. With O₂ or O₃ as the only co-reactant, all 12 processes of Co, Cu, Ni and W really gave oxides, but it gave the metal in 7. It was off by a mean 122 K (23% of the absolute temperature; +89 K with its sign) in 11 lowest reported temperatures of growth, most of all on the nitrides, against 79 K for guessing their median. In 11 temperatures of decomposition, many only bounds and none on Cu or Ni, it was off by 264 K (51%; +264 K), or 135 K (26%; +84 K) with graphite, against 66 K. Those figures count as 650 °C the 2 that didn't grow below that, and the 7 that didn't decompose (1 with graphite)."], "members": [{"member": "Ru(0001)", "note": "Perhaps lower in rev-vdW-DF2, r²SCAN+rVV10, optB88-vdW and RPBE. As the precursor lands, a ligand already lets go of much of its hold on the metal, so its binding includes that, and its first barriers aren't those of the whole molecule. Whether a search finds such a form is partly chance, and can make similar precursors' binding differ by over 2 eV. The precursor's carbon has no sink in the model's main runs, so any that stays shuts the face, and limits the growth by assumption. A lack of deposition by the precursor alone, or a window's upper end, is therefore no sign that it's stable. In the other limit, if its carbon can also become graphite with no barrier, which may be too easy, the precursor alone first goes on depositing at 175 °C in rev-vdW-DF2. Only bare C atoms and chains become graphite, so any other fragments can jam the face, and delay that by over 100 K.", "rev-vdW-DF2": 323.0, "r²SCAN+rVV10": 323.0, "optB88-vdW": 323.0, "RPBE": 323.0}, {"member": "Ru(10-11)", "note": "Perhaps lower in rev-vdW-DF2, r²SCAN+rVV10, optB88-vdW and RPBE. As the precursor lands, a ligand already lets go of much of its hold on the metal, so its binding includes that, and its first barriers aren't those of the whole molecule. Whether a search finds such a form is partly chance, and can make similar precursors' binding differ by over 2 eV. The precursor's carbon has no sink in the model's main runs, so any that stays shuts the face, and limits the growth by assumption. A lack of deposition by the precursor alone, or a window's upper end, is therefore no sign that it's stable. In the other limit, if its carbon can also become graphite with no barrier, which may be too easy, the precursor alone first goes on depositing at 125 °C in rev-vdW-DF2. Only bare C atoms and chains become graphite, so any other fragments can jam the face, and delay that by over 100 K. Near or below the simulated amounts of O*, DFT's layers rebuild the face or react, so their saturation is unsure, and a real face may go on reacting.", "rev-vdW-DF2": 323.0, "r²SCAN+rVV10": 323.0, "optB88-vdW": 323.0, "RPBE": 323.0}, {"member": "Ru(10-15)", "note": "Perhaps lower in rev-vdW-DF2, r²SCAN+rVV10, optB88-vdW and RPBE. In the model all sites are alike, and each fragment and top has the best place that was found, so on this face every site can act as the step's edge, and the terraces have no paths of their own. As the precursor lands, a ligand already lets go of much of its hold on the metal, so its binding includes that, and its first barriers aren't those of the whole molecule. Whether a search finds such a form is partly chance, and can make similar precursors' binding differ by over 2 eV. The precursor's carbon has no sink in the model's main runs, so any that stays shuts the face, and limits the growth by assumption. A lack of deposition by the precursor alone, or a window's upper end, is therefore no sign that it's stable. In the other limit, if its carbon can also become graphite with no barrier, which may be too easy, the precursor alone first goes on depositing at 125 °C in rev-vdW-DF2. Only bare C atoms and chains become graphite, so any other fragments can jam the face, and delay that by over 100 K. Near or below the simulated amounts of O*, DFT's layers rebuild the face or react, so their saturation is unsure, and a real face may go on reacting.", "rev-vdW-DF2": 323.0, "r²SCAN+rVV10": 323.0, "optB88-vdW": 323.0, "RPBE": 323.0}], "agreement": {"margin": 25.0, "all methods but RPBE": {"on_each_member's_sign": {"agree": 3, "disagree": 0}, "on_each_pair's_order": {"agree": 0, "disagree": 0, "too_close_to_tell": 3}}, "all methods": {"on_each_member's_sign": {"agree": 3, "disagree": 0}, "on_each_pair's_order": {"agree": 0, "disagree": 0, "too_close_to_tell": 3}}, "r²SCAN+rVV10 against rev-vdW-DF2": {"on_each_member's_sign": {"agree": 3, "disagree": 0}, "on_each_pair's_order": {"agree": 0, "disagree": 0, "too_close_to_tell": 3}, "mean_difference": 0.0, "mean_absolute_difference_as_percent_of_the_mean_size": 0.0, "mean_absolute_difference_in_changes_between_members_as_percent_of_their_mean_size": null}, "optB88-vdW against rev-vdW-DF2": {"on_each_member's_sign": {"agree": 3, "disagree": 0}, "on_each_pair's_order": {"agree": 0, "disagree": 0, "too_close_to_tell": 3}, "mean_difference": 0.0, "mean_absolute_difference_as_percent_of_the_mean_size": 0.0, "mean_absolute_difference_in_changes_between_members_as_percent_of_their_mean_size": null}, "RPBE against rev-vdW-DF2": {"on_each_member's_sign": {"agree": 3, "disagree": 0}, "on_each_pair's_order": {"agree": 0, "disagree": 0, "too_close_to_tell": 3}, "mean_difference": 0.0, "mean_absolute_difference_as_percent_of_the_mean_size": 0.0, "mean_absolute_difference_in_changes_between_members_as_percent_of_their_mean_size": null}}}, {"quantity": "the lowest temperature at which the precursor by itself goes on depositing if its carbon can also become graphite with no barrier, in K", "methods_and_checks": ["Our own mean-field simulations of thermal ALD on one face of the film, every 25 °C from 50 to 650 °C, with rate constants from plane-wave DFT: rev-vdW-DF2's structures and vibrations, and each functional's single points. Doses are 10 Pa of the precursor for 2 s and 100 Pa of each co-reactant for 10 s. optB88-vdW is close kin to rev-vdW-DF2, and RPBE has no dispersion, which can give a molecule a false barrier to landing. The model has only the film's own surface and buries free carbon only where a quantity says so, so it can miss the decomposition that ends a real window. It assumes that by-products never return, so that an uphill cycle can run, that a dose of Si or B limits itself, and that just one layer of a compound film can react in a cycle, and mixes freely. It also assumes that H and a co-reactant's own species don't crowd the precursor's, though in DFT's layers they do. Many windows rest on that, so a note gives rev-vdW-DF2's value with shared crowding where it differs. Each cycle has its own list of steps, whose choice can change a carbon-bearing precursor's growth hundreds of times, and decide whether there is any. A full layer can jam, since a step's products need their whole size in it, which can give a false lack of growth. Growth can be very sensitive to those sizes: making one residue 7% smaller cut one cycle's a hundredfold, and giving fragments that differ only in H their own sizes, in place of one, moved some onsets by over 200 K, in several functionals alike. Growth counts as the film's where it's near its composition, the precursor doesn't go on depositing with its residues, and no one foreign solid stays favoured, with over one atom a nm² of its foreign elements on the face, through all the doses (in unlimited growth, the precursor's) of the last cycle, or of most of the last ones where they swing. One usually is after some dose, so a real film may be impure. Growth doesn't count as self-limited where a longer dose of the precursor, or of a co-reactant with Al or Zn, was found to raise the deposit steeply, to several layers. All four functionals put every checked deposition from a halide, a carbonyl or RuO4 too far uphill, by about half of its enthalpy's mean size, so a lack of growth, or etching, may be false even where they agree. This model missed our pass mark against published processes (70% of each outcome right, and temperatures within 50 K, better than guessing their median and 75% in order). So did an earlier version, whose cases guided its changes. It ran at its own doses, on flat faces, and is fitted to no case, but wasn't built blind to any. Growth counted, self-limited or not, at any temperature that the paper tried, unless one foreign solid stayed favoured. The figures are rev-vdW-DF2's. Its new cases are too few for a pass. Of 6 processes that grew the metal, it grew it in 3, but all of those are just old cases with one more dose. In 6 that grew an oxide or a nitride, it grew no metal, but nothing else either. For 7 precursors, its temperatures of decomposition were a mean 219 K from the published ones (42% of the absolute temperature; +162 K with its sign), or 120 K (23%; +40 K) if their carbon can become graphite, against 85 K for guessing their median. Many of the published ones are only upper bounds, and one is disputed. On the old cases, which are no test of the changes, it grew the metal in 19 of the 24 that did (RPBE in 4, and rev-vdW-DF2 in 2 if every adsorbate crowds every other), and wrongly in 3 of the 11 that didn't. It was off by 78 K (16%; +58 K) in 18 lowest reported temperatures of growth, against 47 K for guessing, and by 267 K (50%; +255 K) in 8 of decomposition, or 126 K (24%; +37 K) with graphite, against 86 K. Temperatures outside 50 to 650 °C count as those ends, and without graphite 9 of the 15 precursors didn't decompose below 650 °C. Most of the processes that grew the metal burn the ligands of Ru, Rh or Ir, and none confirms the model's growth from a chloride, or of a silicide or an aluminide. The model also missed our pass mark on published processes for Co, Cu, Ni, Pt, W and four nitrides, with no silicide or aluminide among them. They were listed beforehand, but the model was then changed after runs on closely related cycles, and a few weren't calculated. In rev-vdW-DF2 it grew the metal in 13 of 15 that did (7 if every adsorbate crowds every other, and 4 in RPBE), though two of those were only a Cu precursor's own decomposition. The count stayed at 13 until more of nitrogen's steps were added, which made it 14, but that came after these results had been seen, so the gain is no test. It grew the metal in just 2 of 12 more that had been set aside as poorer tests. It grew a conducting nitride in 2 of 10 that did, and only from 450 °C. Of 28 that gave an oxide, another nitride or nothing, it wrongly grew the conductor in 11 (4 with that crowding), and nothing in 14. With O₂ or O₃ as the only co-reactant, all 12 processes of Co, Cu, Ni and W really gave oxides, but it gave the metal in 7. It was off by a mean 122 K (23% of the absolute temperature; +89 K with its sign) in 11 lowest reported temperatures of growth, most of all on the nitrides, against 79 K for guessing their median. In 11 temperatures of decomposition, many only bounds and none on Cu or Ni, it was off by 264 K (51%; +264 K), or 135 K (26%; +84 K) with graphite, against 66 K. Those figures count as 650 °C the 2 that didn't grow below that, and the 7 that didn't decompose (1 with graphite)."], "members": [{"member": "Ru(0001)", "note": "No temperature can be given in RPBE. As the precursor lands, a ligand already lets go of much of its hold on the metal, so its binding includes that, and its first barriers aren't those of the whole molecule. Whether a search finds such a form is partly chance, and can make similar precursors' binding differ by over 2 eV. The precursor's carbon has no sink in the model's main runs, so any that stays shuts the face, and limits the growth by assumption. A lack of deposition by the precursor alone, or a window's upper end, is therefore no sign that it's stable. In the other limit, if its carbon can also become graphite with no barrier, which may be too easy, the precursor alone first goes on depositing at 175 °C in rev-vdW-DF2. Only bare C atoms and chains become graphite, so any other fragments can jam the face, and delay that by over 100 K.", "rev-vdW-DF2": 448.0, "r²SCAN+rVV10": 473.0, "optB88-vdW": 448.0}, {"member": "Ru(10-11)", "note": "No temperature can be given in RPBE. With shared crowding, 423 K. As the precursor lands, a ligand already lets go of much of its hold on the metal, so its binding includes that, and its first barriers aren't those of the whole molecule. Whether a search finds such a form is partly chance, and can make similar precursors' binding differ by over 2 eV. The precursor's carbon has no sink in the model's main runs, so any that stays shuts the face, and limits the growth by assumption. A lack of deposition by the precursor alone, or a window's upper end, is therefore no sign that it's stable. In the other limit, if its carbon can also become graphite with no barrier, which may be too easy, the precursor alone first goes on depositing at 125 °C in rev-vdW-DF2. Only bare C atoms and chains become graphite, so any other fragments can jam the face, and delay that by over 100 K. Near or below the simulated amounts of O*, DFT's layers rebuild the face or react, so their saturation is unsure, and a real face may go on reacting.", "rev-vdW-DF2": 398.0, "r²SCAN+rVV10": 448.0, "optB88-vdW": 398.0}, {"member": "Ru(10-15)", "note": "With shared crowding, 348 K. In the model all sites are alike, and each fragment and top has the best place that was found, so on this face every site can act as the step's edge, and the terraces have no paths of their own. As the precursor lands, a ligand already lets go of much of its hold on the metal, so its binding includes that, and its first barriers aren't those of the whole molecule. Whether a search finds such a form is partly chance, and can make similar precursors' binding differ by over 2 eV. The precursor's carbon has no sink in the model's main runs, so any that stays shuts the face, and limits the growth by assumption. A lack of deposition by the precursor alone, or a window's upper end, is therefore no sign that it's stable. In the other limit, if its carbon can also become graphite with no barrier, which may be too easy, the precursor alone first goes on depositing at 125 °C in rev-vdW-DF2. Only bare C atoms and chains become graphite, so any other fragments can jam the face, and delay that by over 100 K. Near or below the simulated amounts of O*, DFT's layers rebuild the face or react, so their saturation is unsure, and a real face may go on reacting.", "rev-vdW-DF2": 398.0, "r²SCAN+rVV10": 423.0, "optB88-vdW": 448.0, "RPBE": 398.0}], "agreement": {"margin": 25.0, "all methods but RPBE": {"on_each_member's_sign": {"agree": 3, "disagree": 0}, "on_each_pair's_order": {"agree": 0, "disagree": 0, "too_close_to_tell": 3}}, "all methods": {"on_each_member's_sign": {"agree": 3, "disagree": 0}, "on_each_pair's_order": {"agree": 0, "disagree": 0, "too_close_to_tell": 3}}, "r²SCAN+rVV10 against rev-vdW-DF2": {"on_each_member's_sign": {"agree": 3, "disagree": 0}, "on_each_pair's_order": {"agree": 1, "disagree": 0, "too_close_to_tell": 2}, "mean_difference": 33.3, "mean_absolute_difference_as_percent_of_the_mean_size": 8.0, "mean_absolute_difference_in_changes_between_members_as_percent_of_their_mean_size": 50.0}, "optB88-vdW against rev-vdW-DF2": {"on_each_member's_sign": {"agree": 3, "disagree": 0}, "on_each_pair's_order": {"agree": 1, "disagree": 0, "too_close_to_tell": 2}, "mean_difference": 16.7, "mean_absolute_difference_as_percent_of_the_mean_size": 4.0, "mean_absolute_difference_in_changes_between_members_as_percent_of_their_mean_size": 100.0}}}, {"quantity": "the width of the film's window of self-limited growth up to 400 °C, in K (25 for each temperature in it)", "methods_and_checks": ["Our own mean-field simulations of thermal ALD on one face of the film, every 25 °C from 50 to 650 °C, with rate constants from plane-wave DFT: rev-vdW-DF2's structures and vibrations, and each functional's single points. Doses are 10 Pa of the precursor for 2 s and 100 Pa of each co-reactant for 10 s. optB88-vdW is close kin to rev-vdW-DF2, and RPBE has no dispersion, which can give a molecule a false barrier to landing. The model has only the film's own surface and buries free carbon only where a quantity says so, so it can miss the decomposition that ends a real window. It assumes that by-products never return, so that an uphill cycle can run, that a dose of Si or B limits itself, and that just one layer of a compound film can react in a cycle, and mixes freely. It also assumes that H and a co-reactant's own species don't crowd the precursor's, though in DFT's layers they do. Many windows rest on that, so a note gives rev-vdW-DF2's value with shared crowding where it differs. Each cycle has its own list of steps, whose choice can change a carbon-bearing precursor's growth hundreds of times, and decide whether there is any. A full layer can jam, since a step's products need their whole size in it, which can give a false lack of growth. Growth can be very sensitive to those sizes: making one residue 7% smaller cut one cycle's a hundredfold, and giving fragments that differ only in H their own sizes, in place of one, moved some onsets by over 200 K, in several functionals alike. Growth counts as the film's where it's near its composition, the precursor doesn't go on depositing with its residues, and no one foreign solid stays favoured, with over one atom a nm² of its foreign elements on the face, through all the doses (in unlimited growth, the precursor's) of the last cycle, or of most of the last ones where they swing. One usually is after some dose, so a real film may be impure. Growth doesn't count as self-limited where a longer dose of the precursor, or of a co-reactant with Al or Zn, was found to raise the deposit steeply, to several layers. All four functionals put every checked deposition from a halide, a carbonyl or RuO4 too far uphill, by about half of its enthalpy's mean size, so a lack of growth, or etching, may be false even where they agree. This model missed our pass mark against published processes (70% of each outcome right, and temperatures within 50 K, better than guessing their median and 75% in order). So did an earlier version, whose cases guided its changes. It ran at its own doses, on flat faces, and is fitted to no case, but wasn't built blind to any. Growth counted, self-limited or not, at any temperature that the paper tried, unless one foreign solid stayed favoured. The figures are rev-vdW-DF2's. Its new cases are too few for a pass. Of 6 processes that grew the metal, it grew it in 3, but all of those are just old cases with one more dose. In 6 that grew an oxide or a nitride, it grew no metal, but nothing else either. For 7 precursors, its temperatures of decomposition were a mean 219 K from the published ones (42% of the absolute temperature; +162 K with its sign), or 120 K (23%; +40 K) if their carbon can become graphite, against 85 K for guessing their median. Many of the published ones are only upper bounds, and one is disputed. On the old cases, which are no test of the changes, it grew the metal in 19 of the 24 that did (RPBE in 4, and rev-vdW-DF2 in 2 if every adsorbate crowds every other), and wrongly in 3 of the 11 that didn't. It was off by 78 K (16%; +58 K) in 18 lowest reported temperatures of growth, against 47 K for guessing, and by 267 K (50%; +255 K) in 8 of decomposition, or 126 K (24%; +37 K) with graphite, against 86 K. Temperatures outside 50 to 650 °C count as those ends, and without graphite 9 of the 15 precursors didn't decompose below 650 °C. Most of the processes that grew the metal burn the ligands of Ru, Rh or Ir, and none confirms the model's growth from a chloride, or of a silicide or an aluminide. The model also missed our pass mark on published processes for Co, Cu, Ni, Pt, W and four nitrides, with no silicide or aluminide among them. They were listed beforehand, but the model was then changed after runs on closely related cycles, and a few weren't calculated. In rev-vdW-DF2 it grew the metal in 13 of 15 that did (7 if every adsorbate crowds every other, and 4 in RPBE), though two of those were only a Cu precursor's own decomposition. The count stayed at 13 until more of nitrogen's steps were added, which made it 14, but that came after these results had been seen, so the gain is no test. It grew the metal in just 2 of 12 more that had been set aside as poorer tests. It grew a conducting nitride in 2 of 10 that did, and only from 450 °C. Of 28 that gave an oxide, another nitride or nothing, it wrongly grew the conductor in 11 (4 with that crowding), and nothing in 14. With O₂ or O₃ as the only co-reactant, all 12 processes of Co, Cu, Ni and W really gave oxides, but it gave the metal in 7. It was off by a mean 122 K (23% of the absolute temperature; +89 K with its sign) in 11 lowest reported temperatures of growth, most of all on the nitrides, against 79 K for guessing their median. In 11 temperatures of decomposition, many only bounds and none on Cu or Ni, it was off by 264 K (51%; +264 K), or 135 K (26%; +84 K) with graphite, against 66 K. Those figures count as 650 °C the 2 that didn't grow below that, and the 7 that didn't decompose (1 with graphite)."], "members": [{"member": "Ru(0001)", "note": "With shared crowding, 0 K. The precursor's own deposition leaves 0 K of rev-vdW-DF2's window if its carbon can also become graphite with no barrier. At 325 °C rev-vdW-DF2 favours solid C after Ru(Me-amd)2(CO)2, by 1.00 eV an atom; and RuO2 after O2, by 0.66 eV an atom. The model keeps such atoms on top, for another dose to remove, so a real film may be less pure, or that solid. As the precursor lands, a ligand already lets go of much of its hold on the metal, so its binding includes that, and its first barriers aren't those of the whole molecule. Whether a search finds such a form is partly chance, and can make similar precursors' binding differ by over 2 eV. The precursor's carbon has no sink in the model's main runs, so any that stays shuts the face, and limits the growth by assumption. A lack of deposition by the precursor alone, or a window's upper end, is therefore no sign that it's stable. In the other limit, if its carbon can also become graphite with no barrier, which may be too easy, the precursor alone first goes on depositing at 175 °C in rev-vdW-DF2. Only bare C atoms and chains become graphite, so any other fragments can jam the face, and delay that by over 100 K. RuO2 leaves as fast as its vapour pressure in the model allows at 500 °C in RPBE. That rate is an upper bound, and the pressure can be several powers of ten off, so any etching, onset or end of growth there is unsure. Up to 400 °C the film is etched as RuO4 in only some functionals (350 to 400 °C in RPBE), so that may be their error.", "rev-vdW-DF2": 200.0, "r²SCAN+rVV10": 175.0, "optB88-vdW": 200.0, "RPBE": 0.0}, {"member": "Ru(10-11)", "note": "With shared crowding, 0 K. The precursor's own deposition leaves 0 K of rev-vdW-DF2's window if its carbon can also become graphite with no barrier. At 325 °C rev-vdW-DF2 favours solid C after Ru(Me-amd)2(CO)2, by 0.78 eV an atom; and RuO2 after O2, by 0.66 eV an atom. The model keeps such atoms on top, for another dose to remove, so a real film may be less pure, or that solid. As the precursor lands, a ligand already lets go of much of its hold on the metal, so its binding includes that, and its first barriers aren't those of the whole molecule. Whether a search finds such a form is partly chance, and can make similar precursors' binding differ by over 2 eV. The precursor's carbon has no sink in the model's main runs, so any that stays shuts the face, and limits the growth by assumption. A lack of deposition by the precursor alone, or a window's upper end, is therefore no sign that it's stable. In the other limit, if its carbon can also become graphite with no barrier, which may be too easy, the precursor alone first goes on depositing at 125 °C in rev-vdW-DF2. Only bare C atoms and chains become graphite, so any other fragments can jam the face, and delay that by over 100 K. RuO3 leaves as fast as its vapour pressure in the model allows at 625 to 650 °C in r²SCAN+rVV10. That rate is an upper bound, and the pressure can be several powers of ten off, so any etching, onset or end of growth there is unsure. Up to 400 °C the film is etched as RuO4 in only some functionals (350 to 400 °C in RPBE), so that may be their error. Near or below the simulated amounts of O*, DFT's layers rebuild the face or react, so their saturation is unsure, and a real face may go on reacting.", "rev-vdW-DF2": 200.0, "r²SCAN+rVV10": 150.0, "optB88-vdW": 200.0, "RPBE": 0.0}, {"member": "Ru(10-15)", "note": "With shared crowding, 0 K. The precursor's own deposition leaves 0 K of rev-vdW-DF2's window if its carbon can also become graphite with no barrier. At 325 °C rev-vdW-DF2 favours solid RuO2 after O2, by 0.66 eV an atom. The model keeps such atoms on top, for another dose to remove, so a real film may be less pure, or that solid. In the model all sites are alike, and each fragment and top has the best place that was found, so on this face every site can act as the step's edge, and the terraces have no paths of their own. As the precursor lands, a ligand already lets go of much of its hold on the metal, so its binding includes that, and its first barriers aren't those of the whole molecule. Whether a search finds such a form is partly chance, and can make similar precursors' binding differ by over 2 eV. The precursor's carbon has no sink in the model's main runs, so any that stays shuts the face, and limits the growth by assumption. A lack of deposition by the precursor alone, or a window's upper end, is therefore no sign that it's stable. In the other limit, if its carbon can also become graphite with no barrier, which may be too easy, the precursor alone first goes on depositing at 125 °C in rev-vdW-DF2. Only bare C atoms and chains become graphite, so any other fragments can jam the face, and delay that by over 100 K. RuO2 or RuO3 leaves as fast as its vapour pressure in the model allows at 550 to 650 °C in rev-vdW-DF2; 600 to 650 °C in r²SCAN+rVV10; 525 to 650 °C in optB88-vdW; 400 to 575 °C in RPBE. That rate is an upper bound, and the pressure can be several powers of ten off, so any etching, onset or end of growth there is unsure. Growth counts as self-limited at 125 and 250 to 500 °C in optB88-vdW, though it's unlimited at a lower temperature. Only thresholds tell the two apart, so it may still rise in step with the dose. At 125 °C in optB88-vdW the cycles don't settle, but swing, and their mean is given. Such swings need the model's uniform layer, and may not be real. Up to 400 °C the film is etched as RuO4 in only some functionals (300 to 400 °C in RPBE), so that may be their error. Near or below the simulated amounts of O*, DFT's layers rebuild the face or react, so their saturation is unsure, and a real face may go on reacting.", "rev-vdW-DF2": 200.0, "r²SCAN+rVV10": 200.0, "optB88-vdW": 175.0, "RPBE": 0.0}], "agreement": {"margin": 25.0, "all methods but RPBE": {"on_each_member's_sign": {"agree": 3, "disagree": 0}, "on_each_pair's_order": {"agree": 0, "disagree": 0, "too_close_to_tell": 3}}, "all methods": {"on_each_member's_sign": {"agree": 0, "disagree": 0, "too_close_to_tell": 3}, "on_each_pair's_order": {"agree": 0, "disagree": 0, "too_close_to_tell": 3}}, "r²SCAN+rVV10 against rev-vdW-DF2": {"on_each_member's_sign": {"agree": 3, "disagree": 0}, "on_each_pair's_order": {"agree": 0, "disagree": 0, "too_close_to_tell": 3}, "mean_difference": -25.0, "mean_absolute_difference_as_percent_of_the_mean_size": 12.5, "mean_absolute_difference_in_changes_between_members_as_percent_of_their_mean_size": null}, "optB88-vdW against rev-vdW-DF2": {"on_each_member's_sign": {"agree": 3, "disagree": 0}, "on_each_pair's_order": {"agree": 0, "disagree": 0, "too_close_to_tell": 3}, "mean_difference": -8.33, "mean_absolute_difference_as_percent_of_the_mean_size": 4.2, "mean_absolute_difference_in_changes_between_members_as_percent_of_their_mean_size": null}, "RPBE against rev-vdW-DF2": {"on_each_member's_sign": {"agree": 0, "disagree": 0, "too_close_to_tell": 3}, "on_each_pair's_order": {"agree": 0, "disagree": 0, "too_close_to_tell": 3}, "mean_difference": -200.0, "mean_absolute_difference_as_percent_of_the_mean_size": 100.0, "mean_absolute_difference_in_changes_between_members_as_percent_of_their_mean_size": null}}}]}